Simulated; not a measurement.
{"material": "Fm-3m Rb₂Te(110) on P2₁/m HfS₃(001)", "family": "junctions of semiconductors and insulators", "design": {"substrate": "HfS3", "film": "Rb2Te", "fit": 1}, "method": "One abrupt interface between two stoichiometric slabs in vacuum, at 0 K, with the film strained to the substrate. Indices are on the axes of each space group's standard setting. Each crystal was relaxed beforehand in r²SCAN+rVV10 in VASP. The learned potential PET-MAD ranked its faces and endings, and with D3 chose the arrangement, and but for magnetic metals and some other magnets set the film's thinning and inner displacements and each slab's far face, which DFT holds as they are. r²SCAN+rVV10 in our DFT code (PAW, 480 eV, dipole correction) relaxed up to 6 Å on each side of the interface, and the same atoms of each slab alone, for up to three pairs of endings. The values are those of the pair with the highest work of separation less the cost of its two cuts, which is the potential's less what the bare slabs gain in DFT. Band edges are those of the unstrained bulk crystals in HSE06, plus any spin–orbit shift from r²SCAN in VASP, lined up by the atoms' potentials in each slab's middle, and followed to the interface along any field there.", "check_against_measurements": {"summary": "The valence offsets were compared with published measurements on 103 pairs, whatever face was measured, and the conduction offsets on 40, many of them derived from measured gaps. They were 0.91 and 0.93 eV off (root mean square). Half of the valence offsets were within 0.38 eV, but 19 missed by over 1 eV, and the worst by 3.9 eV. Sorted afterwards, those with a face that is said to be made neutral by a partly filled plane, or with a warning of a field, did no better than predicting no change, and those with a gap of over 6 eV were about 1.2 eV off. The work and the dipole are unchecked. About a fifth of the library was added after this comparison: most of its magnets, ordered alloys and semimetals, every crystal of over 24 atoms, and those with Pr, Nd or a noble gas.", "properties": {"valence offset": {"bar": "missed, with a mean error in a change of 0.92 eV, against a bar of 0.35 and 1.76 for predicting no change", "least_change_taken_as_resolved": "0.95 eV"}, "conduction offset": {"bar": "missed, with a mean error in a change of 0.70 eV, against a bar of 0.35 and 1.42 for predicting no change", "least_change_taken_as_resolved": "0.95 eV"}}}, "known_limit": "Our DFT code often warns that a k-mesh, which is shifted off Γ, lacks the crystal's symmetry. For 107 bulk crystals with that warning, the HSE06 gaps were within 0.1 eV of VASP's. Its effect on the slabs is untested.", "warnings": ["Nothing tests how far the two crystals would react in time, or whether this interface could be grown. Other faces, endings or oxygen contents can give very different values."], "caution": "Some of these results are doubtful; see the notes after them.", "substrate": {"formula": "HfS3", "space_group": "P2_1/m", "lattice_lengths_A": [5.096, 3.591, 8.996], "face": "(001)", "cells_in_the_ending": 1, "outer_planes_before_relaxing": "S₂, Hf at 1.6 Å, S at 2.5 Å", "on_the_relaxed_bare_face": "each element's outermost atom lies at a depth of 0.0 Å for S and 1.6 Å for Hf", "hse06_gap_eV": 1.94, "r2scan_rvv10_gap_without_spin_orbit_coupling_eV": 1.41, "spin_orbit_coupling_included": true, "bare_ionisation_energy_eV": 6.54, "bare_electron_affinity_eV": 4.6}, "film": {"formula": "Rb2Te", "space_group": "Fm-3m", "lattice_lengths_A": [8.488, 8.488, 8.488], "face": "(110)", "cells_in_the_ending": 1, "outer_planes_before_relaxing": "Rb₂Te, Rb₂Te at 3.0 Å", "on_the_relaxed_bare_face": "each element's outermost atom lies at a depth of 0.0 Å for Rb and 0.2 Å for Te", "note": "The lattice lengths are the unstrained crystal's, and the bare levels the strained film's.", "hse06_gap_eV": 2.52, "r2scan_rvv10_gap_without_spin_orbit_coupling_eV": 2.21, "spin_orbit_coupling_included": true, "bare_ionisation_energy_eV": 4.25, "bare_electron_affinity_eV": 1.73}, "fit": "1 cell of Rb₂Te(110) on 3 of HfS₃(001), with [1-10] along [1-10], in 54.9 Å² and 90 atoms; the film is strained by +4.0% and +3.6% in the plane and −2.9% along its normal", "values": {"valence_offset_eV": 1.28, "conduction_offset_eV": 1.86, "work_of_separation_J_per_m2": 0.29, "shortest_distance_across_A": 3.53, "interface_dipole_eV": -1.01, "alignment": "staggered (type II), with the lower conduction edge in HfS₃ and the higher valence edge in Rb₂Te"}, "standard_errors": {}, "definitions": {"valence_offset_eV": "The film's valence edge less the substrate's.", "conduction_offset_eV": "The film's conduction edge less the substrate's.", "work_of_separation_J_per_m2": "The energy to part the interface into two relaxed slabs, with the film still strained.", "shortest_distance_across_A": "The shortest distance between an atom of the substrate and one of the film.", "interface_dipole_eV": "How far joining raises the film's levels against the substrate's, from where a common vacuum level puts them."}, "search": ["the learned potential PET-MAD, with D3's dispersion, relaxed 32 placings, and has a work of separation of 0.39 J/m² for this one", "HfS₃ ends, before relaxing and in one cell of its face, in S₂, Hf at 1.6 Å, S at 2.5 Å", "Rb₂Te ends, before relaxing and in one cell of its face, in Rb₂Te, Rb₂Te at 3.0 Å"], "other_endings": [], "bonding": "shortest distance across 3.53 Å (Rb–S, the film's atom first); contacts within 1.17 times their covalent radii and 0.7 Å of both atoms' shortest: Rb–S 14.6 per nm² at 3.53–3.78 Å", "structure": {"cell_A": [[3.591, 5.096, 0.0], [-7.182, 5.096, 0.0], [0.0, 0.0, 56.0]], "symbols": "S S Hf S S Hf S S S S Hf S S Hf S S S S Hf S S Hf S S S S Hf S S Hf S S S S Hf S S Hf S S S S Hf S S Hf S S S S Hf S S Hf S S S S Hf S S Hf S S S S Hf S S Hf S S Rb Rb Te Rb Rb Te Rb Rb Te Rb Rb Te Rb Rb Te Rb Rb Te", "substrate_atoms": 72, "positions_from_the_learned_potential_A": [[-6.28, 4.94, 7.44], [-2.7, 7.01, 7.45], [-0.9, 5.97, 8.99], [-4.49, 3.43, 9.9], [-2.69, 5.97, 10.84], [-2.69, 8.52, 11.74], [-0.9, 7.48, 13.29], [-4.49, 4.45, 13.3], [-2.69, 6.12, 16.34], [-2.69, 8.19, 16.36], [-0.9, 7.15, 17.9], [-4.49, 4.6, 18.81], [-2.69, 7.15, 19.76], [-6.28, 4.6, 20.66], [-4.49, 3.56, 22.2], [-0.9, 5.63, 22.22], [-2.69, 7.3, 25.26], [-2.69, 9.37, 25.28], [-4.49, 3.23, 26.82], [-0.89, 5.78, 27.73], [-2.69, 8.33, 28.68], [-2.69, 5.78, 29.56], [-4.49, 4.73, 31.1], [-0.89, 6.8, 31.15], [0.9, 4.94, 7.44], [0.89, 1.92, 7.45], [-4.49, 5.97, 8.99], [-4.49, 8.52, 9.9], [-6.29, 5.97, 10.84], [0.9, 3.42, 11.74], [-4.49, 7.48, 13.29], [2.69, 4.45, 13.3], [-6.28, 6.12, 16.34], [0.9, 3.1, 16.36], [-4.49, 7.15, 17.9], [2.69, 4.6, 18.81], [0.9, 2.05, 19.76], [0.9, 4.6, 20.66], [-4.49, 8.65, 22.2], [-4.49, 5.63, 22.22], [0.9, 2.2, 25.26], [0.9, 4.28, 25.28], [-4.49, 8.33, 26.82], [-4.49, 5.78, 27.72], [0.9, 3.23, 28.67], [-6.27, 5.78, 29.56], [2.7, 4.73, 31.15], [-4.49, 6.8, 31.16], [-2.69, 4.94, 7.44], [-2.7, 1.92, 7.45], [-0.9, 0.88, 8.99], [-0.9, 3.43, 9.9], [0.9, 5.97, 10.84], [-2.69, 3.42, 11.74], [-0.9, 2.38, 13.29], [-0.9, 4.45, 13.3], [0.9, 6.12, 16.34], [-2.69, 3.1, 16.36], [-0.9, 2.05, 17.9], [-0.9, 4.6, 18.81], [-2.69, 2.05, 19.76], [-2.69, 4.6, 20.66], [-0.9, 3.56, 22.2], [2.69, 5.63, 22.22], [-2.69, 2.2, 25.26], [-2.69, 4.28, 25.28], [-0.9, 3.23, 26.82], [-0.89, 0.68, 27.73], [-2.69, 3.23, 28.67], [0.9, 5.78, 29.55], [-0.9, 4.73, 31.09], [-0.89, 1.71, 31.15], [-4.65, 5.73, 48.56], [-0.67, 2.9, 48.56], [2.72, 4.31, 48.42], [0.87, 5.63, 45.66], [-2.59, 8.08, 45.66], [-2.66, 4.31, 45.81], [-4.48, 5.61, 42.82], [-0.83, 3.01, 42.82], [2.73, 4.3, 42.81], [0.9, 5.61, 39.9], [-2.62, 8.1, 39.9], [-2.65, 4.3, 39.9], [-4.54, 5.65, 37.03], [-0.76, 2.98, 37.03], [2.73, 4.32, 36.98], [0.8, 5.7, 34.05], [-2.59, 8.15, 33.92], [-2.67, 4.32, 34.37]], "relaxed_positions_A": [[-6.28, 4.94, 7.44], [-2.7, 7.01, 7.45], [-0.9, 5.97, 8.99], [-4.49, 3.43, 9.9], [-2.69, 5.97, 10.84], [-2.69, 8.52, 11.74], [-0.9, 7.48, 13.29], [-4.49, 4.45, 13.3], [-2.69, 6.12, 16.34], [-2.69, 8.19, 16.36], [-0.9, 7.15, 17.9], [-4.49, 4.6, 18.81], [-2.69, 7.15, 19.76], [-6.28, 4.6, 20.66], [-4.49, 3.56, 22.2], [-0.9, 5.63, 22.22], [-2.69, 7.3, 25.26], [-2.69, 9.37, 25.28], [-4.49, 3.23, 26.82], [-0.89, 5.78, 27.72], [-2.7, 8.33, 28.68], [-2.69, 5.77, 29.56], [-4.47, 4.71, 31.1], [-0.9, 6.8, 31.17], [0.9, 4.94, 7.44], [0.89, 1.92, 7.45], [-4.49, 5.97, 8.99], [-4.49, 8.52, 9.9], [-6.29, 5.97, 10.84], [0.9, 3.42, 11.74], [-4.49, 7.48, 13.29], [2.69, 4.45, 13.3], [-6.28, 6.12, 16.34], [0.9, 3.1, 16.36], [-4.49, 7.15, 17.9], [2.69, 4.6, 18.81], [0.9, 2.05, 19.76], [0.9, 4.6, 20.66], [-4.49, 8.65, 22.2], [-4.49, 5.63, 22.22], [0.9, 2.2, 25.26], [0.9, 4.28, 25.28], [-4.49, 8.33, 26.82], [-4.5, 5.78, 27.72], [0.9, 3.23, 28.69], [-6.27, 5.78, 29.59], [2.69, 4.72, 31.17], [-4.48, 6.78, 31.18], [-2.69, 4.94, 7.44], [-2.7, 1.92, 7.45], [-0.9, 0.88, 8.99], [-0.9, 3.43, 9.9], [0.9, 5.97, 10.84], [-2.69, 3.42, 11.74], [-0.9, 2.38, 13.29], [-0.9, 4.45, 13.3], [0.9, 6.12, 16.34], [-2.69, 3.1, 16.36], [-0.9, 2.05, 17.9], [-0.9, 4.6, 18.81], [-2.69, 2.05, 19.76], [-2.69, 4.6, 20.66], [-0.9, 3.56, 22.2], [2.69, 5.63, 22.22], [-2.69, 2.2, 25.26], [-2.69, 4.28, 25.28], [-0.9, 3.23, 26.82], [-0.89, 0.68, 27.74], [-2.69, 3.23, 28.68], [0.89, 5.78, 29.58], [-0.92, 4.71, 31.09], [-0.9, 1.72, 31.16], [-4.65, 5.75, 48.54], [-0.68, 2.92, 48.55], [2.72, 4.33, 48.4], [0.86, 5.65, 45.64], [-2.59, 8.1, 45.65], [-2.66, 4.33, 45.79], [-4.49, 5.63, 42.8], [-0.83, 3.03, 42.8], [2.73, 4.33, 42.8], [0.9, 5.63, 39.88], [-2.62, 8.12, 39.89], [-2.66, 4.33, 39.88], [-4.56, 5.69, 37.06], [-0.76, 2.99, 37.05], [2.73, 4.34, 36.92], [0.79, 5.74, 34.08], [-2.58, 8.15, 33.97], [-2.67, 4.37, 34.4]], "largest_force_eV_per_A": 0.073}, "notes_on_the_results": {"warnings": ["The joined cell has next to no gap in r²SCAN, so the offsets depend on how the states there are filled."]}, "run_times": ["structure search with the learned potential PET-MAD and D3 (90 atoms): 175 s on 16 vCPUs (AMD EPYC).", "r²SCAN+rVV10 potentials and edges of a bulk crystal in our DFT code, 2 runs (3 to 8 atoms): 4 to 7 s each on 16 vCPUs (AMD EPYC, Intel Xeon).", "HSE06 band edges of a bulk crystal in our DFT code, 2 runs (3 to 8 atoms): 5 to 13 s each on 16 vCPUs (AMD EPYC, Intel Xeon).", "r²SCAN+rVV10 relaxation of a slab in our DFT code, 3 runs (18 to 90 atoms): 26 to 216 s each on 16 vCPUs (Intel Xeon).", "r²SCAN+rVV10 single point of a slab in our DFT code, 3 runs (18 to 90 atoms): 37 to 183 s each on 16 vCPUs (Intel Xeon)."]}